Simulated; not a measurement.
{"formula": "Y6OsCl10", "space_group": "P-1", "property": "orbital make-up of the electronic states", "method": {"name": "r²SCAN+rVV10, with Löwdin's projections of the states", "program": "our DFT code", "known_error": "In our tests on 61 crystals, our DFT code and VASP agreed within 0.05 eV on a centre and 1 point on a share nine times in ten, but another choice of orbitals often changes a share by 10 to 60% of itself, and typically moves a centre by 0.1 eV, or by 0.3 for an early metal's d and 0.7 for a metal's p."}, "notes": ["Our DFT code projects the states on free atoms' orbitals, made orthogonal by Löwdin's method, and our own script averages over energy, so counts and shares are approximate.", "A shell's centre is the mean energy of the middle 80% of its filled states, over all its element's atoms, and its marks are the means around their 10% and 90% points. Its count includes its share of the bonds, so a formally empty shell has one too.", "Energies are from the valence-band top, and states are counted down to −12 eV, or −17 for Y 4d and Cl 3p. A shell may have gaps between its marks, so its centre is a mean and needn't be a level. Weight in a distant band can pull a mark far out, and the centre too.", "The shares of the highest filled and the lowest empty state are means over any states that are degenerate with them. Those within 0.3 eV can differ, since a flatter band nearby can outweigh that state.", "The rest of the states lies in shells that aren't named, such as most elements' outer s, or in no orbital, as between the atoms. Most metals' empty p shells aren't projected on, so their neighbours' counts and shares take in part of that weight.", "The d shell of Y is wide enough to take in part of the neighbours' states, so its weight in the filled states can be too high.", "These states are calculated without spin–orbit coupling, which would split Os 5d.", "The remaining notes are on the crystal's structure and ground state.", "r²SCAN+rVV10 can choose the wrong magnetic order, or give one to a crystal that really has none."], "caution": "The crystal's structure or ground state is in some doubt; see the notes after the results.", "values": {"filled_shells": {"Y 4d": {"electrons_per_atom": 1.7, "centre_eV": -3.4, "lower_mark_eV": -6.6, "upper_mark_eV": -0.2}, "Os 5d": {"electrons_per_atom": 7.1, "centre_eV": -2.29, "lower_mark_eV": -2.8, "upper_mark_eV": -2.0}, "Cl 3p": {"electrons_per_atom": 5.4, "centre_eV": -5.82, "lower_mark_eV": -6.8, "upper_mark_eV": -4.8}}, "shares_within_0.3_eV_of_the_valence_band_top_percent": {"Y 4d": 76, "Cl 3p": 6, "the rest": 18}, "shares_within_0.3_eV_of_the_conduction_band_bottom_percent": {"Y 4d": 76, "Cl 3p": 6, "the rest": 17}, "shares_of_the_highest_filled_state_percent": {"Y 4d": 75, "Cl 3p": 7, "the rest": 18}, "shares_of_the_lowest_empty_state_percent": {"Y 4d": 79, "Cl 3p": 5, "the rest": 16}}, "structure": {"cell": {"a": 7.06, "b": 8.712, "c": 8.699, "alpha": 110.03, "beta": 97.16, "gamma": 107.44}, "sites": [["Y", "2i", 0.0198, 0.6849, 0.8924], ["Y", "2i", 0.1357, 0.0504, 0.7491], ["Y", "2i", 0.3888, 0.1554, 0.2016], ["Os", "1a", 0, 0, 0], ["Cl", "2i", 0.0973, 0.3734, 0.834], ["Cl", "2i", 0.1911, 0.7309, 0.6342], ["Cl", "2i", 0.2563, 0.0804, 0.4597], ["Cl", "2i", 0.3742, 0.4744, 0.2875], ["Cl", "2i", 0.4462, 0.8222, 0.0788]], "relaxed_in": "r²SCAN+rVV10", "starting_structure": "a guess, made by putting other elements into another crystal's structure, and relaxing or resizing it with learned potentials"}, "ground_state": {"method": "r²SCAN+rVV10", "program": "our DFT code", "energy_above_hull_meV_per_atom": 34, "magnetic_order": "antiferromagnetic"}, "notes_on_the_results": {"notes": ["The remaining notes are on the crystal's structure and ground state.", "Each spin is spread over several atoms or lies between them. The spin density's absolute value adds up to 2.13 μB per formula unit, and the moments within atomic spheres, without their signs, to 0.74. The state that counts as parallel spins has a net moment of 2.00 μB per formula unit.", "The ground state's band edges weren't searched for again with spin–orbit coupling, so its gap with that may be too wide.", "In r²SCAN+rVV10, a gap as narrow as this crystal's is often half the real one, or less.", "Another opposed order of its spins, which wasn't relaxed, may lie as low, and would have somewhat different moments and bands."]}, "run_times": {"this_property": ["Our DFT code, r²SCAN+rVV10 single point with density of states (34 atoms, 36 k-points, 6×6×6 k-mesh for the density of states, spin-polarised): 9.3 min on 16 vCPUs (Intel Xeon)."]}}